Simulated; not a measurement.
{"reaction": "Ir(EtCp)(CO)2 + OH → Ir(cyclo[C(CHCH3)CHCHCHCH])(CO)2 + H2O", "what": "Abstraction in the gas: OH takes H from C.", "abbreviations": {"EtCp": "ethylcyclopentadienyl, C7H9"}, "about": "One reaction of two uncharged molecules in the gas. The first is a precursor for atomic layer or chemical vapour deposition, a fragment of one or the product of its earlier exchanges, and the other a co-reactant, etchant, by-product or radical that it may meet. Such reactions run where doses overlap, and are only analogues of those on a surface. The reaction was listed by rule, so the same pair may react faster in another way, and its molecules may never have been made. Each is taken as a monomer, though some, such as BH3 and many of Al's, dimerise. Formulas show which atoms are joined, and no multiple bonds.", "method": {"program": "PySCF 2.15.1, in Gaussian basis sets with density fitting. Elements beyond Kr have scalar-relativistic core potentials, and lighter ones no relativity.", "search": "The learned potential OrbMol-v2 searched each molecule's shapes, conformers and spins. It sought the path from random guesses with the bonds half made, and by drawing the free molecules together, and followed each saddle down on both sides. Isomers of one complex are taken to interconvert freely.", "structures": "The lowest few forms of each molecule and the lowest path's saddles were relaxed in ωB97X-D3(BJ), in def2-TZVP with def2-SVP on C and H. So were that path's intermediates, and the reactants' complex and the deepest one where the potential binds them by over 34 kJ/mol, in one whole spin. That functional also gave the harmonic vibrations (by finite differences), the dipoles, the Mayer bond orders and the Hirshfeld charges, whose free atoms are spherical, spin-restricted Hartree–Fock ones.", "energies": "Single points on those structures in def2-TZVPD, with no counterpoise correction. ωB97M-V is the main method, and each molecule has the spin that is lowest in it. Open shells are unrestricted, and so is a singlet saddle, pair's complex or molecule with a partly filled d shell, where ωB97X-D3(BJ) finds that lower. Those states were tested for stability only in that functional, from which the others start. The d⁰ molecules of Cr, Ru and Os were tested too, unless a doubt says otherwise, but are taken as open shells only where all four functionals prefer that by 8 kJ/mol or more, since exact exchange favours it. Other singlet molecules are restricted and untested. r²SCAN has no exact exchange, and usually puts barriers too low. Spin–orbit coupling is left out, but for the levels of free O, OH and halogen atoms, which are from separate first-order PBE0 runs in our DFT code.", "thermal_terms": "Ideal gases at 1 bar, of rigid rotors with unscaled harmonic vibrations, each in one conformer. The entropy of modes under about 100 cm⁻¹ is damped by Grimme's formula. All the methods share these terms.", "rates": "Transition-state theory from the free reactants over each saddle, with Eckart's tunnelling. That is in series with their meeting, as hard spheres 5 Å across, and with the products' parting, by detailed balance with such a meeting (or for a single product, with its falling apart at kT/h). They're forward rates, in the limit of high pressure, with any complex in a steady state. An error of 10 kJ/mol changes one eightfold at 300 °C. The shared entropies' error can be tenfold too, and isn't in the spread."}, "known_errors": ["Against measurements on small molecules, ωB97M-V missed three of our five marks. Its reaction enthalpies are off by 7 kJ/mol on average (8%) in 27 cases with no transition metal, which passed, and by 20 (24%) in 14 with one, which missed. Its 16 rates of abstraction are off threefold on average, which passed. Its 12 other rates are off twentyfold, and their changes between like cases by 106%, which missed. The worst are its only two of transition metals: Ti(NMe2)4 with NH3 is ten million times too slow, for no known reason, and Fe(CO)4 with H2, which changes spin, 20,000 times too fast. Its 20 activation energies are off by 7 kJ/mol (42%), which missed. In that order CCSD(T), which lacks that Ti case, is off by 6%, 16%, elevenfold, eightfold and 21%. Four more cases have no calculated rate. Nearly all the rates are of silanes and germanes, and none is of Mo, W, Ru, Rh or Ir, nor of an exchange between centres, a silylation, an addition to an oxo or a transfer of O.", "In 47 random cases with a rate, most of them small, a separate search from other random starts gave one over ten times higher in 1 (2%), by 300,000 times, and over ten times lower in 2.", "DFT refines only the potential's lowest saddle for a stage, unless that fails. "], "molecules": {"Ir(EtCp)(CO)2": {"spin": "singlet", "reacting_bonds": ["C–H 1.10 Å, order 0.94"], "charges_e": ["Ir +0.04", "C -0.07"], "dipole_D": 3.84, "symmetry_number": 1}, "OH": {"spin": "doublet", "dipole_D": 1.75, "symmetry_number": 1}, "Ir(cyclo[C(CHCH3)CHCHCHCH])(CO)2": {"spin": "doublet", "charges_e": ["Ir +0.05"], "dipole_D": 3.31, "symmetry_number": 1}, "H2O": {"spin": "singlet", "reacting_bonds": ["O–H 0.96 Å, order 1.00"], "dipole_D": 2.05, "symmetry_number": 2}}, "reaction_enthalpy_at_298_K_kJ_mol": {"ωB97M-V": -117.0, "PW6B95-D3(BJ)": -126.5, "PBE0-D3(BJ)": -124.7, "r²SCAN-D4": -133.5, "range": "16.5 kJ/mol, 13% of their mean size", "signs": "agree"}, "of_which_zero_point_kJ_mol": -4.2, "reaction_entropy_at_298_K_J_mol_K": 21.0, "ωB97M-V_reaction_free_energy_at_1_bar_kJ_mol": {"100 °C": -124.8, "200 °C": -126.8, "300 °C": -128.9, "400 °C": -131.0}, "paths": [{"whole_spin": "doublet", "tries": 224, "path": "The lowest found. A lower one may exist.", "stages": [{"saddle_between": "the reactants' complex and the products' complex, by descents on the potential, whose saddle is like this one", "imaginary_mode_cm-1": "727i", "enthalpy_over_the_free_reactants_at_298_K_kJ_mol": {"ωB97M-V": -15.1, "PW6B95-D3(BJ)": -25.5, "PBE0-D3(BJ)": -30.9, "r²SCAN-D4": -45.0, "range": "29.9 kJ/mol, 103% of their mean size", "signs": "agree"}, "of_which_zero_point_kJ_mol": -3.2, "entropy_at_298_K_J_mol_K": -144.1, "parting": ["C–H 1.18 Å, order 0.73"], "forming": ["O–H 1.39 Å, order 0.30"], "charge_on_the_first_reactants_atoms_e": 0.14, "spin_on_them": 0.33, "structure_Å": "Ir 0.00 0.00 0.00; C 3.15 2.52 0.38; H 2.83 3.42 0.92; H 2.60 2.48 -0.58; H 4.22 2.62 0.15; C 2.89 1.26 1.19; H 3.49 1.23 2.12; H 3.33 0.35 0.58; C 1.46 0.96 1.49; C 0.32 1.81 1.25; H 0.36 2.82 0.83; C -0.86 1.18 1.76; H -1.87 1.60 1.77; C -0.48 -0.11 2.21; H -1.14 -0.86 2.64; C 0.95 -0.24 2.04; H 1.55 -1.11 2.32; C -0.31 -1.71 -0.68; O -0.51 -2.76 -1.08; C -0.12 0.70 -1.72; O -0.18 1.16 -2.77; O 3.47 -0.71 -0.32; H 2.52 -0.68 -0.56"}], "lowest_complexes_found": [{"what": "the reactants' complex", "enthalpy_over_the_free_reactants_at_298_K_kJ_mol": {"ωB97M-V": -64.7, "PW6B95-D3(BJ)": -66.1, "PBE0-D3(BJ)": -60.7, "r²SCAN-D4": -77.1, "range": "16.4 kJ/mol, 24% of their mean size", "signs": "agree"}, "entropy_at_298_K_J_mol_K": -133.2, "parting": ["C–H 1.10 Å, order 0.92"], "forming": ["O–H 2.35 Å, order 0.00"], "other_bonds_between_the_two": ["Ir–O 2.36 Å, order 0.48"], "charge_on_the_first_reactants_atoms_e": 0.31, "spin_on_them": 0.59}]}], "rates": {"°C": [100, 200, 300, 400], "log10_rate_constant_cm3_per_molecule_and_s": {"ωB97M-V": [-11.9, -12.1, -12.3, -12.4], "PW6B95-D3(BJ)": [-10.4, -11.0, -11.4, -11.6], "PBE0-D3(BJ)": [-9.8, -10.4, -10.9, -11.2], "r²SCAN-D4": [-9.3, -9.4, -9.7, -10.1], "range": [2.6, 2.7, 2.6, 2.3]}, "ωB97M-V_log10_chance_per_collision": [-2.6, -2.9, -3.1, -3.3], "ωB97M-V_limited_at_300_°C_by": "a saddle", "ωB97M-V_tunnelling_factor_at_the_highest_saddle": [1.0, 1.0, 1.0, 1.0]}, "doubts": ["Some of these results are doubtful; see the notes after them."], "notes_on_the_results": {"doubts": ["Its highest saddle lies below the free reactants in electronic energy, where transition-state theory overstates the rate. No barrier was sought on the way into the complex before it."]}, "run_times": ["search over shapes, conformers and spins, with the learned potential OrbMol-v2, 4 runs (2 to 21 atoms): 9 to 194 s each on 4 vCPUs (AMD EPYC, Intel Xeon).", "ωB97X-D3(BJ) relaxations and vibrations, and single points in four functionals, in PySCF, 2 runs (20 to 21 atoms): 3,504 to 4,526 s each on 8 vCPUs (AMD EPYC).", "ωB97X-D3(BJ) relaxations and vibrations, and single points in four functionals, in PySCF, 2 runs (2 to 3 atoms): 7 to 18 s each on 4 vCPUs (AMD EPYC).", "search for a reaction's path, with the learned potential OrbMol-v2, 2 runs (23 atoms): 982 to 1,323 s each on 16 vCPUs (AMD EPYC).", "ωB97X-D3(BJ) saddle search and vibrations, and single points in four functionals, in PySCF (23 atoms): 3,531 s on 16 vCPUs (Intel Xeon).", "ωB97X-D3(BJ) relaxation of a complex, its vibrations, and single points in four functionals, in PySCF (23 atoms): 3,704 s on 16 vCPUs (AMD EPYC)."]}